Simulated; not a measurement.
{"formula": "Ba5BiAs2", "space_group": "I4/mcm", "property": "magnetic ground state among collinear orders", "method": {"name": "r²SCAN+rVV10", "program": "dft", "known_error": "On metals with no moment on V to Ni or in an f shell in our tests, it told rightly whether a magnet has a net moment or is an antiferromagnet in 4 of 7, gave moments to 7 of 18 that have no magnetic order, and made weak magnets' moments several times too large. Its competing phases and elements may have used any of our builds. Put on one zero, their energies agreed within 0.13 meV per atom in nine of ten, but about one magnetic run in fifty ended in another state."}, "notes": ["The moments are spins alone, and a site's is that within a sphere whose radius is about 0.4 of its atom's shortest bond.", "A label such as Ba2 counts that element's sites, in the structure's order.", "The values with spin–orbit coupling rest on a further run, with no atom moved and the spins started along c. All the others leave it out.", "The polarisation is averaged over about 0.1 eV.", "r²SCAN+rVV10 can give a metal moments that are too large, or that the real one lacks, and can choose the wrong order."], "caution": "Some of these results are doubtful; see the notes after them.", "structure": {"cell": {"a": 9.038, "c": 15.481}, "sites": [["Ba", "4c", 0, 0, 0], ["Ba", "16l", 0.152, 0.652, 0.1338], ["Bi", "4a", 0, 0, 0.25], ["As", "8h", 0.3443, 0.8443, 0]], "relaxed_in": "r²SCAN+rVV10", "starting_structure": "a guess, made by putting other elements into another crystal's structure, and relaxing or resizing it with learned potentials"}, "values": {"magnetic_order": "ferromagnetic", "kind_of_order_is_decided_in_this_method": false, "net_moment_μB_per_formula_unit": 1.0, "magnetisation_T": 0.037, "site_moments_μB": {"Ba2": 0.05}, "spin_polarisation_at_fermi_level_percent": 92, "whole_band_gap_of_the_insulating_spin_eV": 1.25, "with_spin_orbit": {"net_spin_moment_μB_per_formula_unit": 0.99}, "without_it_on_the_same_k_points": {"net_spin_moment_μB_per_formula_unit": 0.99}, "list_of_orders": [{"order": "parallel spins", "energy_meV_per_magnetic_atom": 0}, {"order": "no moments", "energy_meV_per_magnetic_atom": 54}]}, "ground_state": {"method": "r²SCAN+rVV10", "program": "dft", "energy_above_hull_meV_per_atom": 0}, "notes_on_the_results": {"notes": ["By their coarse meshes of k-points, the list's energies can be several meV off.", "The magnetic order is undecided, since a rougher run with opposed spins, which are slight within the atomic spheres, ended near or below parallel spins and wasn't followed up. The values are for the lowest of the other states.", "No state is clearly lower than this one, of those found from ten collinear starts. The list's distances and energies, per magnetic atom, are from rougher runs with fewer k-points, on the structure relaxed from parallel spins. With the two compared states relaxed and with the full k-points, the best other state lies 53 meV per magnetic atom higher. Most of the moment lies outside the spheres of the atoms that count as magnetic, so these energies aren't couplings between those atoms' spins. One rougher run, whose opposed spins are slight within the atomic spheres, ended 0.2 meV per magnetic atom below parallel spins, and isn't counted among the other states. So parallel spins may lead by less or not at all. The atoms that count as magnetic here are 4/5 of the Ba.", "It is a half-metal, with its gap in the minority spin. The polarisation's average reaches an edge of that gap, so the polarisation isn't a half-metal's 100% in the other spin, and the crystal may only be near one.", "The ground state's bands, in r²SCAN+rVV10, touch or overlap only slightly, and that functional can close a real gap."]}}